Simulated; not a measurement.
{"series": "Ordered monolayers: R–SO₃H → RSO₃* + H*; bare anatase TiO₂(101); 5.17 molecules per nm²", "what_changes": "the tail", "about": "These values are gathered from the members' own records, and the series may have further members that aren't given here. A pair of members is compared in the methods that have both. The methods disagree on it if two put it in opposite orders, each by more than any stated margin, and it's otherwise too close to tell if one is within that margin. Signs are counted likewise. A percentage is null where the mean size is within the margin. Agreement between methods doesn't show that they're right.", "quantities": [{"quantity": "the energy of the equation, per molecule, in eV", "methods_and_checks": ["Plane-wave PAW DFT in VASP 6.6.1, at 0 K with no vibrations. rev-vdW-DF2 relaxed the structures, and r²SCAN+rVV10, optB88-vdW and BEEF-vdW are single points on those. These calculations missed our marks against measured monolayers, as their changes of work function are off by 69 to 87%, mostly too negative, and their energies are unchecked. A second, harder search of 55 random layers found a packing over 0.1 eV lower for 3 of them, by up to 0.3 eV (16%). It moved their changes of work function, which depend strongly on the packing, by about 0.14 eV (12%) on average, and by up to 1.6 eV."], "members": [{"member": "R = butyl", "rev-vdW-DF2": -1.68, "r²SCAN+rVV10": -1.88, "optB88-vdW": -1.97, "BEEF-vdW": -1.16}, {"member": "R = phenyl", "rev-vdW-DF2": -1.41, "r²SCAN+rVV10": -1.68, "optB88-vdW": -1.72, "BEEF-vdW": -0.68}, {"member": "R = octyl", "rev-vdW-DF2": -2.02, "r²SCAN+rVV10": -2.22, "optB88-vdW": -2.45, "BEEF-vdW": -1.43}, {"member": "R = dodecyl", "rev-vdW-DF2": -2.37, "r²SCAN+rVV10": -2.58, "optB88-vdW": -2.94, "BEEF-vdW": -1.67}, {"member": "R = octadecyl", "rev-vdW-DF2": -2.9, "r²SCAN+rVV10": -3.11, "optB88-vdW": -3.69, "BEEF-vdW": -2.08}], "agreement": {"margin": 0.1, "all methods": {"on_each_member's_sign": {"agree": 5, "disagree": 0}, "on_each_pair's_order": {"agree": 10, "disagree": 0}}, "r²SCAN+rVV10 against rev-vdW-DF2": {"on_each_member's_sign": {"agree": 5, "disagree": 0}, "on_each_pair's_order": {"agree": 10, "disagree": 0}, "mean_difference": -0.218, "mean_absolute_difference_as_percent_of_the_mean_size": 10.5, "mean_absolute_difference_in_changes_between_members_as_percent_of_their_mean_size": 4.1}, "optB88-vdW against rev-vdW-DF2": {"on_each_member's_sign": {"agree": 5, "disagree": 0}, "on_each_pair's_order": {"agree": 10, "disagree": 0}, "mean_difference": -0.478, "mean_absolute_difference_as_percent_of_the_mean_size": 23.0, "mean_absolute_difference_in_changes_between_members_as_percent_of_their_mean_size": 34.3}, "BEEF-vdW against rev-vdW-DF2": {"on_each_member's_sign": {"agree": 5, "disagree": 0}, "on_each_pair's_order": {"agree": 10, "disagree": 0}, "mean_difference": 0.672, "mean_absolute_difference_as_percent_of_the_mean_size": 32.4, "mean_absolute_difference_in_changes_between_members_as_percent_of_their_mean_size": 20.2}}}, {"quantity": "the change of work function, in eV", "methods_and_checks": ["Plane-wave PAW DFT in VASP 6.6.1, at 0 K with no vibrations. rev-vdW-DF2 relaxed the structures, and r²SCAN+rVV10, optB88-vdW and BEEF-vdW are single points on those. These calculations missed our marks against measured monolayers, as their changes of work function are off by 69 to 87%, mostly too negative, and their energies are unchecked. A second, harder search of 55 random layers found a packing over 0.1 eV lower for 3 of them, by up to 0.3 eV (16%). It moved their changes of work function, which depend strongly on the packing, by about 0.14 eV (12%) on average, and by up to 1.6 eV."], "members": [{"member": "R = butyl", "rev-vdW-DF2": -0.91, "r²SCAN+rVV10": -0.82, "optB88-vdW": -0.91, "BEEF-vdW": -0.81}, {"member": "R = phenyl", "rev-vdW-DF2": -1.35, "r²SCAN+rVV10": -1.27, "optB88-vdW": -1.35, "BEEF-vdW": -1.27}, {"member": "R = octyl", "rev-vdW-DF2": -0.91, "r²SCAN+rVV10": -0.81, "optB88-vdW": -0.9, "BEEF-vdW": -0.81}, {"member": "R = dodecyl", "rev-vdW-DF2": -0.89, "r²SCAN+rVV10": -0.79, "optB88-vdW": -0.88, "BEEF-vdW": -0.79}, {"member": "R = octadecyl", "rev-vdW-DF2": -0.88, "r²SCAN+rVV10": -0.79, "optB88-vdW": -0.88, "BEEF-vdW": -0.79}], "agreement": {"margin": 0.3, "all methods": {"on_each_member's_sign": {"agree": 5, "disagree": 0}, "on_each_pair's_order": {"agree": 4, "disagree": 0, "too_close_to_tell": 6}}, "r²SCAN+rVV10 against rev-vdW-DF2": {"on_each_member's_sign": {"agree": 5, "disagree": 0}, "on_each_pair's_order": {"agree": 4, "disagree": 0, "too_close_to_tell": 6}, "mean_difference": 0.092, "mean_absolute_difference_as_percent_of_the_mean_size": 9.3, "mean_absolute_difference_in_changes_between_members_as_percent_of_their_mean_size": null}, "optB88-vdW against rev-vdW-DF2": {"on_each_member's_sign": {"agree": 5, "disagree": 0}, "on_each_pair's_order": {"agree": 4, "disagree": 0, "too_close_to_tell": 6}, "mean_difference": 0.004, "mean_absolute_difference_as_percent_of_the_mean_size": 0.4, "mean_absolute_difference_in_changes_between_members_as_percent_of_their_mean_size": null}, "BEEF-vdW against rev-vdW-DF2": {"on_each_member's_sign": {"agree": 5, "disagree": 0}, "on_each_pair's_order": {"agree": 4, "disagree": 0, "too_close_to_tell": 6}, "mean_difference": 0.094, "mean_absolute_difference_as_percent_of_the_mean_size": 9.5, "mean_absolute_difference_in_changes_between_members_as_percent_of_their_mean_size": null}}}]}